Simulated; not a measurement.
{"film": "amorphous In–Zn oxide (In:Zn = 5:1)", "defect": "a doubly ionised oxygen vacancy", "series": "Oxygen vacancies in whole cells of amorphous In–Ga–Zn oxides, from film to film", "method": "Plane-wave PAW DFT in our DFT code, at the one k-point (¼, ¼, ¼) and at the film's own fixed lattice. r²SCAN found the structures, with the middle of a smooth cutoff at 330 eV in the searches and then at 540 eV. HSE06, DD-PBE0 and HISS are single points at those structures, at 510 eV. DD-PBE0 has 1/ε∞ = 0.244 of exact exchange, by the film's calculated ε∞, and HISS is a double range-separated hybrid. An even number of electrons was relaxed without spin, and then tested for a lower magnetic state in r²SCAN, but not in the hybrids. \"HSE06, relaxed\" has each structure converged again in HSE06. The search alone was at the k-point (½, ½, ½). A site is named by the metals about its O in the perfect film. A vacancy's site is the O's place that is left over when all O are matched to those by the least movement. The vacancy was relaxed at every O, and again with each near O halfway into it. Further starts came from a learned potential, which relaxed nine hard shakes at every O, and annealed the 16 lowest sites for 16 ps at up to 900 K. The neutral vacancy was relaxed at every O and about the lowest ionised forms, with metals drawn together, but had no anneal of its own, which may raise the level. A neutral form counts only if it keeps its electrons, though one that gives them to the conduction band may lie lower. A minimum or a hop wasn't kept if its atoms that move over 0.5 Å (16 or more, for a neutral form) form a chain across the cell, and so join their own images. A glass can relax for good when it's disturbed. So at low or limiting minima the defect was undone and the film relaxed, and any gain of over 0.05 eV was added back there, and at each minimum that is nearer to that film than to the first. That test can miss a gain, so a low site may still owe some of its depth to one. It can also find a gain that a form hadn't taken, which puts that form too high. A vacancy's O was put back in its own place and in other holes, 24 of them for the lowest sites. Hops between those minima were then tried in rounds, the likeliest to carry the flow first, by nudged elastic bands, and each saddle was converged and relaxed down both sides. It gets the lesser of their gains, and lies no lower than either. A converged elastic band also joins its own ends, at its top, and a low one that failed to was run longer, with twice the images. A band can step over a narrow saddle or a gain, or pass through a minimum or a hop that spans the cell, and so may join its ends too low. A minimum's chain across the cell was counted from the first film. But once the search had ended, up to two refused minima of charge +2 were tested further, if they lay over 0.05 eV under the lowest and had no chain as counted from a film that had relaxed for good. Each was kept if it stayed that low after more tests for a gain, and also after allowing for its change against plain vacancies in a cell four times as large. A gain that those tests found was also added back at any kept minimum that is nearer to its film than to every earlier one. The long-range barrier is the top of the lowest way that was found from a site to its own periodic image, over the cell's lowest site, without the zero-point energy. The diffusivity D is that of one defect in equilibrium on the whole periodic network, as the mean of three axes. The search aims at the lowest way in any direction, so D is often that of one channel, which repeats from cell to cell. Rates are from harmonic transition-state theory with quantum modes and no thermal expansion, times Skodje and Truhlar's tunnelling factor for a parabolic barrier. A prefactor is one saddle's rate divided by exp(−barrier/kT), so it includes the zero-point energy, which the barrier leaves out. Every method's rate has r²SCAN's prefactor, in which any other mode within 15 cm⁻¹ of zero counts as 15. The modes are the whole cell's, at the search's settings. A site's share of the time includes its vibrations' free energy, and a rate from the lowest site counts only for that site's share. Only the sites and saddles that matter most were converged at 540 eV, and have their own hybrids and modes. The rest keep the search's energies, moved as those moved on average, though a hybrid can reorder them by a few tenths of an eV. A linear fit of ours, of the hybrids' energies to interatomic distances, then picked any further minima of charge +2 that a hybrid might put under the lowest, and up to three of those were converged too. One was passed over if it lay in another relaxed film, or if its own or a neighbour's undoing showed a gain in r²SCAN, or by that fit one of over half its depth in a hybrid. No value is the fit's. It also picked saddles to converge, where their assumed heights made a hybrid's way across seem too low or too high. A step's free energy is never taken as lower than that of either end. Where unconverged minima more than halved D in that way, the weightiest were converged too. A missed hop would make D too low, and a missed deeper site too high. A real film also has rarer and deeper sites than one cell, and other defects that trap, so fewer defects should move more slowly there. A formation energy has the Fermi level at the same method's conduction edge, with the atoms at rest, counts O from ½O₂ and H from ½H₂, and has Kumagai and Oba's correction for a charge's images, as the mean over the cell's converged structures at that charge. The level is the Fermi level at which the lowest forms that were found at the two charges tie, wherever they lie in the cell. It's counted from that edge, so one in the gap is negative. D is the vacancy's, as the net flow of O that it carries, and not a tracer's. D at the edge is for the Fermi level at the conduction edge, if the ionised vacancy freely becomes the cell's lowest neutral one, which is assumed not to move. That one's hops would raise it, and a lower neutral form would lower it. It leaves out the charge +1, and the change in vibrations between those two. In, Ga and Zn count as bonded to O within 2.65, 2.35 and 2.5 Å, and to H within 2.45, 2.2 and 2.25. A bond to O is broken or made if it passes that by 0.15 Å on both sides.", "film's_making": "The film is modelled by 7 cubic, periodic and stoichiometric cells of 174 atoms, with no surface and no hydrogen of their own. A learned potential cooled each from a melt, at 30 K/ps from 1,900 to 700 K, at no pressure. Most compositions were cooled more slowly, but those like this one then tend to crystallise. 1 more of this film's cells was dropped for beginning to crystallise. r²SCAN relaxed the cells to zero pressure, though a cube keeps a shear stress of about 1 GPa, and aged them: it put a vacancy (neutral, and +2) or a proton at each O, or a hydride beside each metal atom, relaxed, undid that and relaxed again, and kept any form that was over 0.04 eV lower with no O–O or metal–metal bond. A wider search can still find lower ones. A sputtered or ALD film isn't made so, and its structure may differ.", "known_errors": "An ionised vacancy's change fills much of so small a cell, so one cell's figures are rough. In six cells of different compositions, r²SCAN's search went on with more starts at every O, about 65% more hops and a longer anneal at 1,000 K. That found a lower way across in three, by 0.10 to 0.32 eV, and moved the barrier by 0.13 eV (root mean square; 9%) and D at 300 °C by 0.9 of a decade. In 12 cells the lowest site and the two weightiest saddles were converged again in a cell eight times as large, in r²SCAN at the lower cutoff and with no new search. The heights of 19 saddles moved by 0.27 eV (root mean square; 19% of the mean barrier), and by up to 0.8, while 5 didn't converge. None of those cells was of lowered density. A minimum that is nearer to several relaxed films than to the first takes the greatest of their gains, which may be too much. At the search's own sites every method takes r²SCAN's gain, which the lowest has in about a third of the cells. Some of a site's depth in a hybrid may be a gain of the film's that r²SCAN lacks. The remaining tests were of single hops in such films. At the full cutoff and with opposite finite differences, 12 hops' r²SCAN prefactors moved by 0.08 of a decade (root mean square; 20%), but the harmonic approximation itself wasn't tested. At the same structures, 31 r²SCAN barriers differed in VASP by 0.05 eV (root mean square; 6%). Against the RPA at the same structures, 36 barriers of defects with H were on average 12% lower in r²SCAN, and 7 to 8% in HSE06 and DD-PBE0, while HISS's scattered by 12%. For 24 of bare vacancies, the root mean square difference was 5% in HSE06 and DD-PBE0, 10% in r²SCAN and 14% in HISS.", "lab_check": "We found no measured barrier or rate that is known to be this defect's, so these values are unchecked. Models of films' anneals and transistors' drift that were built on like calculations have missed their tests against measurements.", "cell": {"name": "cell 2", "atoms": "In60 Zn12 O102", "side_Å": 13.31, "film's_density_g/cm³": 6.63, "defects_per_cm³": "4e+20"}, "search": "688 relaxations and 630 tried hops gave 440 minima and 263 saddles that were kept. Of those, 9 sites and 9 tops were converged at 540 eV and kept, which in r²SCAN at 300 °C have 93% of the defect's time and 86% of the resistance. The main ones are given.", "lowest_sites": [{"site": "O 143 (In3)", "film's_change": {"furthest_move": "In by 1.41 Å", "move_over_0.5_Å": "2 In, 6 O and 1 Zn", "bonds_broken": "4 In–O and 1 Zn–O", "bonds_made": "4 In–O and 2 Zn–O"}, "over_the_lowest_eV": {"r²SCAN": 0.0, "HSE06": 0.0, "DD-PBE0": 0.0, "HISS": 0.45}, "share_of_the_defect's_time_in_r²SCAN": {"100 °C": "79%", "400 °C": "35%"}, "notes": ["Converging it again in HSE06 moved an atom by 0.5 Å, to the same structure as another site, so it has no value of its own in relaxed HSE06."]}, {"site": "O 143 (In3)", "film's_change": {"furthest_move": "In by 1.41 Å", "move_over_0.5_Å": "2 In and 4 O", "bonds_broken": "3 In–O", "bonds_made": "3 In–O"}, "over_the_lowest_eV": {"r²SCAN": 0.06, "HSE06": 0.1, "DD-PBE0": 0.09, "HISS": 0.49}, "share_of_the_defect's_time_in_r²SCAN": {"100 °C": "3%", "400 °C": "3%"}}, {"site": "O 125 (In2Zn)", "film's_change": {"furthest_move": "O by 1.71 Å", "move_over_0.5_Å": "10 O and 2 Zn", "bonds_broken": "6 In–O and 2 Zn–O", "bonds_made": "7 In–O and 3 Zn–O"}, "over_the_lowest_eV": {"r²SCAN": 0.14, "HSE06": 0.18, "DD-PBE0": 0.18, "HISS": 0.59}, "share_of_the_defect's_time_in_r²SCAN": {"100 °C": "12%", "400 °C": "33%"}, "notes": ["Converging it again in HSE06 moved an atom by 0.6 Å, to the same structure as another site, so the two count once in relaxed HSE06."]}, {"site": "O 89 (In3)", "film's_change": {"furthest_move": "O by 0.77 Å", "move_over_0.5_Å": "2 O and 1 In", "bonds_broken": "2 In–O", "bonds_made": "2 In–O"}, "over_the_lowest_eV": {"r²SCAN": 0.34, "HSE06": 0.05, "DD-PBE0": 0.07, "HISS": 0.0}, "share_of_the_defect's_time_in_r²SCAN": {"100 °C": "0%", "400 °C": "0%"}, "notes": ["The fit picked this site."]}], "lowest_way_across_in_r²SCAN": {"steps": 10, "sites": "O 107 (In3), O 161 (In3), O 90 (In3), O 141 (In3Zn), O 143 (In3), O 107 (In3)"}, "limiting_steps": [{"step": "O moves into the vacancy", "top": "a saddle", "sites": ["In3", "In3"], "O_moves_Å": 2.14, "film's_change": {"furthest_move": "O by 2.14 Å", "move_over_0.5_Å": "4 O", "bonds_broken": "6 In–O", "bonds_made": "3 In–O"}, "moving_O's_metals": "In at 2.05 Å (4 O), In at 2.14 Å (5 O), In at 2.54 Å (6 O)", "atoms_within_3.5_Å_of_the_moving_O_xyz": "O 0.00 0.00 0.00; In 0.87 1.47 -1.13; In -1.52 -0.04 1.51; In 2.22 -0.20 1.21; In -1.98 0.20 -1.83; O -2.80 -0.64 -0.05; O 1.07 0.87 2.57; O -0.13 0.80 -2.86; O 2.82 1.16 -0.56; O -1.68 2.03 1.80; O -0.22 3.16 -0.89; O 2.97 -1.58 -0.29; O -0.91 -1.50 2.91", "imaginary_wavenumber_cm⁻¹": 150, "over_the_lowest_site_eV": {"r²SCAN": 1.06, "HSE06": 0.92, "DD-PBE0": 0.93, "HISS": 1.19}, "prefactor_from_r²SCAN's_lowest_site_THz": {"100 °C": 0.16, "200 °C": 0.2, "300 °C": 0.22, "400 °C": 0.24}, "share_of_the_network's_resistance_in_r²SCAN": {"100 °C": "53%", "400 °C": "29%"}, "sets_the_barrier_in": ["r²SCAN", "HSE06", "DD-PBE0"]}, {"step": "the film rearranges about the defect", "top": "a saddle", "sites": ["In3"], "O_moves_Å": 0.92, "film's_change": {"furthest_move": "In by 1.34 Å", "move_over_0.5_Å": "1 In and 1 O", "bonds_broken": "1 In–O", "bonds_made": "2 In–O"}, "moving_O's_metals": "In at 2.03 Å (6 O), In at 2.06 Å (5 O)", "atoms_within_3.5_Å_of_the_moving_O_xyz": "O 0.00 0.00 0.00; In -0.79 -0.51 1.80; In 0.82 1.83 -0.48; In -1.17 -2.03 -1.25; O -1.09 -2.47 0.84; O 1.05 -2.29 -1.43; O 2.49 0.76 -1.32; In 2.77 -1.19 -0.71; O -2.75 0.83 1.32; O 0.43 2.85 1.39; O -0.45 2.64 -1.88; O -3.08 -1.44 -0.62; Zn 0.88 -1.24 -3.14; O -0.76 1.26 3.17", "imaginary_wavenumber_cm⁻¹": 64, "over_the_lowest_site_eV": {"r²SCAN": 1.09, "HSE06": 0.96, "DD-PBE0": 0.96, "HISS": 1.21}, "prefactor_from_r²SCAN's_lowest_site_THz": {"100 °C": 0.19, "200 °C": 0.24, "300 °C": 0.27, "400 °C": 0.29}, "share_of_the_network's_resistance_in_r²SCAN": {"100 °C": "22%", "400 °C": "20%"}}, {"step": "the film rearranges about the defect", "top": "a saddle", "sites": ["In3"], "O_moves_Å": 0.96, "film's_change": {"furthest_move": "In by 1.33 Å", "move_over_0.5_Å": "1 In and 1 O", "bonds_broken": "2 In–O and 1 Zn–O", "bonds_made": "1 In–O"}, "moving_O's_metals": "In at 2.03 Å (6 O), In at 2.07 Å (5 O), In at 2.61 Å (6 O)", "atoms_within_3.5_Å_of_the_moving_O_xyz": "O 0.00 0.00 0.00; In -0.75 -0.51 1.82; In 0.85 1.82 -0.49; In -1.15 -2.00 -1.22; O -1.09 -2.47 0.86; O 1.05 -2.27 -1.43; O 2.54 0.79 -1.30; O -2.69 0.83 1.35; In 2.83 -1.18 -0.74; O 0.52 2.82 1.39; O -0.37 2.63 -1.91; Zn 0.84 -1.19 -3.13; O -3.08 -1.45 -0.66", "imaginary_wavenumber_cm⁻¹": 62, "over_the_lowest_site_eV": {"r²SCAN": 1.1, "HSE06": 0.96, "DD-PBE0": 0.97, "HISS": 1.18}, "prefactor_from_r²SCAN's_lowest_site_THz": {"100 °C": 0.16, "200 °C": 0.2, "300 °C": 0.23, "400 °C": 0.25}, "share_of_the_network's_resistance_in_r²SCAN": {"100 °C": "14%", "400 °C": "17%"}}, {"step": "O moves into the vacancy", "top": "a saddle", "sites": ["In3Zn", "In3"], "O_moves_Å": 1.75, "film's_change": {"furthest_move": "O by 2.03 Å", "move_over_0.5_Å": "5 O and 3 In", "bonds_broken": "8 In–O", "bonds_made": "6 In–O and 1 Zn–O"}, "moving_O's_metals": "In at 2.05 Å (5 O), In at 2.18 Å (5 O), In at 2.26 Å (5 O)", "atoms_within_3.5_Å_of_the_moving_O_xyz": "O 0.00 0.00 0.00; In -1.08 0.46 1.67; In 1.86 1.06 0.45; In -1.09 -1.61 -1.15; Zn -0.52 2.60 -0.92; O 1.16 0.81 2.53; O -2.33 -0.11 -1.75; O 0.02 -3.09 -0.28; O 0.92 2.97 0.34; O -0.24 1.89 -2.59; O -2.85 1.25 0.88; O -1.73 -1.41 2.43; O 3.23 -0.51 0.54; In -0.23 -2.85 1.94", "imaginary_wavenumber_cm⁻¹": 53, "over_the_lowest_site_eV": {"r²SCAN": 1.02, "HSE06": 0.94, "DD-PBE0": 0.94, "HISS": 1.2}, "prefactor_from_r²SCAN's_lowest_site_THz": {"100 °C": 5.8, "200 °C": 6.7, "300 °C": 7.3, "400 °C": 7.7}, "share_of_the_network's_resistance_in_r²SCAN": {"100 °C": "0%", "400 °C": "0%"}, "sets_the_barrier_in": ["HISS"]}], "long-range_barrier_eV": {"r²SCAN": 1.06, "HSE06": 0.92, "DD-PBE0": 0.93, "HISS": 1.2}, "its_range_across_methods": {"eV": 0.28, "percent_of_their_mean": 28}, "that_barrier_plus_the_lowest_site's_formation_energy_eV": {"r²SCAN": 2.08, "HSE06": 2.11, "DD-PBE0": 2.68, "HISS": 3.21}, "plainly_relaxed_vacancies_over_the_lowest_site_in_r²SCAN_eV": {"least": 0.21, "median": 1.19}, "level_(+2/0)_between_the_lowest_forms,_from_the_conduction_edge_eV": {"r²SCAN": 0.59, "HSE06": 0.42, "DD-PBE0": 0.13, "HISS": 0.17}, "diffusivity": {"100 °C": {"log10_of_D_in_cm²/s": {"r²SCAN": -17.2, "HSE06": -15.3, "DD-PBE0": -15.4, "HISS": -15.6}, "range_in_decades": 1.9, "log10_of_D_at_the_edge": "the same"}, "200 °C": {"log10_of_D_in_cm²/s": {"r²SCAN": -14.1, "HSE06": -12.6, "DD-PBE0": -12.7, "HISS": -12.4}, "range_in_decades": 1.7, "log10_of_D_at_the_edge": "the same"}, "300 °C": {"log10_of_D_in_cm²/s": {"r²SCAN": -12.2, "HSE06": -10.9, "DD-PBE0": -11.0, "HISS": -10.4}, "range_in_decades": 1.8, "log10_of_D_at_the_edge": "the same"}, "400 °C": {"log10_of_D_in_cm²/s": {"r²SCAN": -10.8, "HSE06": -9.8, "DD-PBE0": -9.8, "HISS": -9.1}, "range_in_decades": 1.8, "log10_of_D_at_the_edge": "the same"}}, "Arrhenius_fit_of_D": {"activation_energy_eV": {"r²SCAN": 1.05, "HSE06": 0.91, "DD-PBE0": 0.92, "HISS": 1.09}, "log10_of_D0_in_cm²/s": {"r²SCAN": -2.9, "HSE06": -2.9, "DD-PBE0": -2.9, "HISS": -0.9}}, "notes": ["In the search, the defect was undone at 50 minima of charge +2, and gains of up to 0.27 eV were added back at 9 of all 440.", "In the search's r²SCAN a refused minimum lay 0.19 eV (18% of the long-range barrier) under the lowest site, in a film that had relaxed for good, with the gain that was then known added back. It wasn't kept, as its own or a neighbouring minimum's test found a still lower film, though it may not have taken all that gain.", "In the search's r²SCAN a refused minimum lay 0.05 eV (5% of the long-range barrier) under the lowest site, in a film that had relaxed for good, with the gain that was then known added back. It wasn't kept, as after further tests for a gain it lay 0.05 eV under, and then rose by 0.29 in a cell four times as large.", "Of the minima that the fit picked, 2 were converged and kept; 6 were passed over for a likely gain of the film's, which wasn't added back.", "At 1 of the sites and tops that matter the run at the full cutoff failed or moved away, so the search's energy stands in."], "run_times": ["rough r²SCAN relaxations of a search, in our DFT code, 217 runs (174 atoms): 63 to 2,419 s each on 4 vCPUs (AMD EPYC, Intel Xeon).", "rough r²SCAN searches for saddles, from guesses or nudged elastic bands, with their descents, in our DFT code, 468 runs (173 atoms): 78 to 5,303 s each on 4 vCPUs (AMD EPYC, Intel Xeon).", "rough r²SCAN nudged elastic bands with twice the images, and their saddles and descents, in our DFT code, 10 runs (173 atoms): 582 to 3,698 s each on 8 vCPUs (AMD EPYC, Intel Xeon).", "rough r²SCAN relaxations of a search, in our DFT code, 46 runs (174 atoms): 47 to 749 s each on 8 vCPUs (AMD EPYC, Intel Xeon).", "rough r²SCAN relaxations in a cell four times as large, in our DFT code, 6 runs (695 to 696 atoms): 208 to 1,661 s each on 16 vCPUs (AMD EPYC, Intel Xeon).", "r²SCAN relaxation and single point, in our DFT code, 9 runs (173 atoms): 283 to 894 s each on 8 vCPUs (AMD EPYC, Intel Xeon).", "single points in HSE06, DD-PBE0, HISS, with the search for lower states, in our DFT code, 18 runs (173 atoms): 41 to 68 s each on one H100.", "HSE06 relaxation and single point, in our DFT code, 9 runs (173 atoms): 23 to 35 s each on one H100.", "the whole cell's rough r²SCAN force constants, by finite differences, in our DFT code, 19 runs (173 atoms): 147 to 201 s each on one H100.", "r²SCAN saddle search and single point, in our DFT code, 9 runs (173 atoms): 221 to 1,331 s each on 8 vCPUs (AMD EPYC, Intel Xeon).", "HSE06 saddle search and single point, in our DFT code, 9 runs (173 atoms): 32 to 54 s each on one H100.", "the molecule O₂ in each method, in our DFT code (2 atoms): 76 s on one H200."]}